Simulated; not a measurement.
{"formula": "YMg2Si2", "space_group": "P4/mmm", "property": "Bader charges", "method": {"name": "r²SCAN, with Bader's analysis of the density", "program": "our DFT code", "known_error": "In our tests on over 100 crystals, our DFT code's and VASP's mean charges of an element differed by 0.01 e in the median, and by about 0.3 e at most, in perchlorates, where our DFT code's match a calculation with all the electrons."}, "notes": ["A Bader charge is not an oxidation state: in a salt it's usually smaller, and in an alloy it also counts how the atoms share the space.", "Our own script averages the atoms' charges, and gives any maximum of the density on a bond between two like atoms of a non-metal or metalloid to those atoms.", "Electrons between the atoms, as in an electride, count as an atom's unless the density has a maximum there."], "values": {"mean_charges_e": {"Y": 1.64, "Mg": 1.43, "Si": -2.25}, "mean_basin_volumes_Å3": {"Y": 17.4, "Mg": 7.5, "Si": 34.2}}, "structure": {"cell": {"a": 4.173, "c": 5.784}, "sites": [["Y", "1a", 0, 0, 0], ["Mg", "2e", 0, 0.5, 0.5], ["Si", "2h", 0.5, 0.5, 0.1972]], "relaxed_in": "r²SCAN", "starting_structure": "a guess, made by putting other elements into another crystal's structure, and relaxing or resizing it with learned potentials"}, "ground_state": {"method": "r²SCAN", "program": "our DFT code", "energy_above_hull_meV_per_atom": 64, "magnetic_order": "none"}, "run_times": {"this_property": ["Our DFT code, r²SCAN single point with Bader charges (5 atoms, 864 k-points): 10 s on 4 vCPUs (Intel Xeon)."]}}